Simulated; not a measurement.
{"series": "Ordered monolayers: R = octyl; bare Au(111); 3.92 molecules per nm²", "what_changes": "the head", "about": "These values are gathered from the members' own records, and the series may have further members that aren't given here. A pair of members is compared in the methods that have both. The methods disagree on it if two put it in opposite orders, each by more than any stated margin, and it's otherwise too close to tell if one is within that margin. Signs are counted likewise. A percentage is null where the mean size is within the margin. Agreement between methods doesn't show that they're right.", "quantities": [{"quantity": "the energy of the equation, per molecule, in eV", "methods_and_checks": ["Plane-wave PAW DFT in VASP 6.6.1, at 0 K with no vibrations. rev-vdW-DF2 relaxed the structures, and r²SCAN+rVV10, optB88-vdW and BEEF-vdW are single points on those. These calculations missed our marks against measured monolayers, as their changes of work function are off by 69 to 87%, mostly too negative, and their energies are unchecked. A second, harder search of 55 random layers found a packing over 0.1 eV lower for 3 of them, by up to 0.3 eV (16%). It moved their changes of work function, which depend strongly on the packing, by about 0.14 eV (12%) on average, and by up to 1.6 eV."], "members": [{"member": "R–COOH → RCOO* + ½ H₂", "rev-vdW-DF2": -0.32, "r²SCAN+rVV10": -0.38, "optB88-vdW": -0.65, "BEEF-vdW": -0.01}, {"member": "R–C≡CH → RCC* + ½ H₂", "rev-vdW-DF2": -0.42, "r²SCAN+rVV10": -0.52, "optB88-vdW": -0.6, "BEEF-vdW": 0.22}, {"member": "R–NH₂ → RNH₂*", "note": "Not every molecule has a bond to the face, going by distances.", "rev-vdW-DF2": -1.18, "r²SCAN+rVV10": -1.29, "optB88-vdW": -1.46, "BEEF-vdW": -0.64}, {"member": "R–OH → RO* + ½ H₂", "rev-vdW-DF2": 0.29, "r²SCAN+rVV10": 0.24, "optB88-vdW": 0.01, "BEEF-vdW": 0.78}, {"member": "R–PO(OH)₂ → RPO₃* + H₂", "rev-vdW-DF2": 0.63, "r²SCAN+rVV10": 0.57, "optB88-vdW": 0.31, "BEEF-vdW": 1.2}, {"member": "R–PO(OH)₂ → RPO₃H* + ½ H₂", "rev-vdW-DF2": -0.99, "r²SCAN+rVV10": -1.14, "optB88-vdW": -1.35, "BEEF-vdW": -0.46}, {"member": "R–SH → RS* + ½ H₂", "rev-vdW-DF2": -1.16, "r²SCAN+rVV10": -1.23, "optB88-vdW": -1.37, "BEEF-vdW": -0.6}, {"member": "R–SO₃H → RSO₃* + ½ H₂", "rev-vdW-DF2": -0.68, "r²SCAN+rVV10": -0.84, "optB88-vdW": -1.04, "BEEF-vdW": -0.27}], "agreement": {"margin": 0.1, "all methods": {"on_each_member's_sign": {"agree": 5, "disagree": 1, "too_close_to_tell": 2}, "on_each_pair's_order": {"agree": 25, "disagree": 1, "too_close_to_tell": 2}}, "r²SCAN+rVV10 against rev-vdW-DF2": {"on_each_member's_sign": {"agree": 8, "disagree": 0}, "on_each_pair's_order": {"agree": 25, "disagree": 0, "too_close_to_tell": 3}, "mean_difference": -0.095, "mean_absolute_difference_as_percent_of_the_mean_size": 13.4, "mean_absolute_difference_in_changes_between_members_as_percent_of_their_mean_size": 6.3}, "optB88-vdW against rev-vdW-DF2": {"on_each_member's_sign": {"agree": 7, "disagree": 0, "too_close_to_tell": 1}, "on_each_pair's_order": {"agree": 25, "disagree": 0, "too_close_to_tell": 3}, "mean_difference": -0.29, "mean_absolute_difference_as_percent_of_the_mean_size": 40.9, "mean_absolute_difference_in_changes_between_members_as_percent_of_their_mean_size": 9.9}, "BEEF-vdW against rev-vdW-DF2": {"on_each_member's_sign": {"agree": 6, "disagree": 1, "too_close_to_tell": 1}, "on_each_pair's_order": {"agree": 26, "disagree": 0, "too_close_to_tell": 2}, "mean_difference": 0.506, "mean_absolute_difference_as_percent_of_the_mean_size": 71.4, "mean_absolute_difference_in_changes_between_members_as_percent_of_their_mean_size": 15.0}}}, {"quantity": "the change of work function, in eV", "methods_and_checks": ["Plane-wave PAW DFT in VASP 6.6.1, at 0 K with no vibrations. rev-vdW-DF2 relaxed the structures, and r²SCAN+rVV10, optB88-vdW and BEEF-vdW are single points on those. These calculations missed our marks against measured monolayers, as their changes of work function are off by 69 to 87%, mostly too negative, and their energies are unchecked. A second, harder search of 55 random layers found a packing over 0.1 eV lower for 3 of them, by up to 0.3 eV (16%). It moved their changes of work function, which depend strongly on the packing, by about 0.14 eV (12%) on average, and by up to 1.6 eV."], "members": [{"member": "R–COOH → RCOO* + ½ H₂", "rev-vdW-DF2": -0.87, "r²SCAN+rVV10": -0.75, "optB88-vdW": -0.84, "BEEF-vdW": -0.63}, {"member": "R–C≡CH → RCC* + ½ H₂", "rev-vdW-DF2": -1.9, "r²SCAN+rVV10": -1.88, "optB88-vdW": -1.87, "BEEF-vdW": -1.74}, {"member": "R–NH₂ → RNH₂*", "note": "Not every molecule has a bond to the face, going by distances.", "rev-vdW-DF2": -1.72, "r²SCAN+rVV10": -1.71, "optB88-vdW": -1.69, "BEEF-vdW": -1.62}, {"member": "R–OH → RO* + ½ H₂", "rev-vdW-DF2": -0.77, "r²SCAN+rVV10": -0.64, "optB88-vdW": -0.72, "BEEF-vdW": -0.56}, {"member": "R–PO(OH)₂ → RPO₃* + H₂", "rev-vdW-DF2": 0.02, "r²SCAN+rVV10": 0.29, "optB88-vdW": 0.08, "BEEF-vdW": 0.35}, {"member": "R–PO(OH)₂ → RPO₃H* + ½ H₂", "rev-vdW-DF2": -0.67, "r²SCAN+rVV10": -0.53, "optB88-vdW": -0.65, "BEEF-vdW": -0.45}, {"member": "R–SH → RS* + ½ H₂", "rev-vdW-DF2": -1.38, "r²SCAN+rVV10": -1.29, "optB88-vdW": -1.35, "BEEF-vdW": -1.17}, {"member": "R–SO₃H → RSO₃* + ½ H₂", "rev-vdW-DF2": -0.22, "r²SCAN+rVV10": -0.06, "optB88-vdW": -0.19, "BEEF-vdW": 0.04}], "agreement": {"margin": 0.3, "all methods": {"on_each_member's_sign": {"agree": 6, "disagree": 0, "too_close_to_tell": 2}, "on_each_pair's_order": {"agree": 23, "disagree": 0, "too_close_to_tell": 5}}, "r²SCAN+rVV10 against rev-vdW-DF2": {"on_each_member's_sign": {"agree": 6, "disagree": 0, "too_close_to_tell": 2}, "on_each_pair's_order": {"agree": 23, "disagree": 0, "too_close_to_tell": 5}, "mean_difference": 0.117, "mean_absolute_difference_as_percent_of_the_mean_size": 12.5, "mean_absolute_difference_in_changes_between_members_as_percent_of_their_mean_size": 11.6}, "optB88-vdW against rev-vdW-DF2": {"on_each_member's_sign": {"agree": 6, "disagree": 0, "too_close_to_tell": 2}, "on_each_pair's_order": {"agree": 23, "disagree": 0, "too_close_to_tell": 5}, "mean_difference": 0.035, "mean_absolute_difference_as_percent_of_the_mean_size": 3.7, "mean_absolute_difference_in_changes_between_members_as_percent_of_their_mean_size": 1.6}, "BEEF-vdW against rev-vdW-DF2": {"on_each_member's_sign": {"agree": 6, "disagree": 0, "too_close_to_tell": 2}, "on_each_pair's_order": {"agree": 23, "disagree": 0, "too_close_to_tell": 5}, "mean_difference": 0.216, "mean_absolute_difference_as_percent_of_the_mean_size": 22.9, "mean_absolute_difference_in_changes_between_members_as_percent_of_their_mean_size": 9.5}}}]}